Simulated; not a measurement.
{"series": "Reactions with PH3 in the gas: protolysis, by its H–PH2, at a precursor's acac", "what_changes": "the precursor, which may be a fragment of one or the product of its earlier exchanges, and may never have been made", "about": "These values are gathered from the members' own records, and the series may have further members that aren't given here. A pair of members is compared in the methods that have both. The methods disagree on it if two put it in opposite orders, each by more than any stated margin, and it's otherwise too close to tell if one is within that margin. Signs are counted likewise. A percentage is null where the mean size is within the margin. Agreement between methods doesn't show that they're right.", "quantities": [{"quantity": "the reaction's enthalpy at 298 K, in kJ/mol", "methods_and_checks": ["Single points in def2-TZVPD in PySCF, on ωB97X-D3(BJ) structures (or in a few cases ωB97X-V's) that the learned potential OrbMol-v2 proposed, with harmonic thermal terms. Each is one reaction of free molecules in the gas, which was listed by rule, and the pair may react faster in another way. Against measurements on small molecules, ωB97M-V missed three of our five marks. Its reaction enthalpies are off by 7 kJ/mol on average (8%) in 27 cases with no transition metal, which passed, and by 20 (24%) in 14 with one, which missed. Its 16 rates of abstraction are off threefold on average, which passed. Its 12 other rates are off twentyfold, and their changes between like cases by 106%, which missed. The worst are its only two of transition metals: Ti(NMe2)4 with NH3 is ten million times too slow, for no known reason, and Fe(CO)4 with H2, which changes spin, 20,000 times too fast. Its 20 activation energies are off by 7 kJ/mol (42%), which missed. In that order CCSD(T), which lacks that Ti case, is off by 6%, 16%, elevenfold, eightfold and 21%. Four more cases have no calculated rate. Nearly all the rates are of silanes and germanes, and none is of Mo, W, Ru, Rh or Ir, nor of an exchange between centres, a silylation, an addition to an oxo or a transfer of O."], "members": [{"member": "Ir(acac)(CO)2 + PH3 → Ir(PH2)(CO)2 + Hacac (acac is acetylacetonate, C5H7O2)", "ωB97M-V": 147.2, "PW6B95-D3(BJ)": 135.9, "PBE0-D3(BJ)": 127.5, "r²SCAN-D4": 135.6}, {"member": "Rh(C2H4)2(acac) + PH3 → Rh(C2H4)2(PH2) + Hacac (acac is acetylacetonate, C5H7O2)", "ωB97M-V": 86.4, "PW6B95-D3(BJ)": 74.6, "PBE0-D3(BJ)": 62.3, "r²SCAN-D4": 74.2}], "agreement": {"margin": 4.0, "all methods": {"on_each_member's_sign": {"agree": 2, "disagree": 0}, "on_each_pair's_order": {"agree": 1, "disagree": 0}}, "PW6B95-D3(BJ) against ωB97M-V": {"on_each_member's_sign": {"agree": 2, "disagree": 0}, "on_each_pair's_order": {"agree": 1, "disagree": 0}, "mean_difference": -11.5, "mean_absolute_difference_as_percent_of_the_mean_size": 9.9, "mean_absolute_difference_in_changes_between_members_as_percent_of_their_mean_size": 0.8}, "PBE0-D3(BJ) against ωB97M-V": {"on_each_member's_sign": {"agree": 2, "disagree": 0}, "on_each_pair's_order": {"agree": 1, "disagree": 0}, "mean_difference": -21.9, "mean_absolute_difference_as_percent_of_the_mean_size": 18.8, "mean_absolute_difference_in_changes_between_members_as_percent_of_their_mean_size": 7.2}, "r²SCAN-D4 against ωB97M-V": {"on_each_member's_sign": {"agree": 2, "disagree": 0}, "on_each_pair's_order": {"agree": 1, "disagree": 0}, "mean_difference": -11.9, "mean_absolute_difference_as_percent_of_the_mean_size": 10.2, "mean_absolute_difference_in_changes_between_members_as_percent_of_their_mean_size": 1.0}}}, {"quantity": "the enthalpy of the fastest path's highest saddle over the free reactants at 298 K, in kJ/mol", "methods_and_checks": ["Single points in def2-TZVPD in PySCF, on ωB97X-D3(BJ) structures (or in a few cases ωB97X-V's) that the learned potential OrbMol-v2 proposed, with harmonic thermal terms. Each is one reaction of free molecules in the gas, which was listed by rule, and the pair may react faster in another way. Against measurements on small molecules, ωB97M-V missed three of our five marks. Its reaction enthalpies are off by 7 kJ/mol on average (8%) in 27 cases with no transition metal, which passed, and by 20 (24%) in 14 with one, which missed. Its 16 rates of abstraction are off threefold on average, which passed. Its 12 other rates are off twentyfold, and their changes between like cases by 106%, which missed. The worst are its only two of transition metals: Ti(NMe2)4 with NH3 is ten million times too slow, for no known reason, and Fe(CO)4 with H2, which changes spin, 20,000 times too fast. Its 20 activation energies are off by 7 kJ/mol (42%), which missed. In that order CCSD(T), which lacks that Ti case, is off by 6%, 16%, elevenfold, eightfold and 21%. Four more cases have no calculated rate. Nearly all the rates are of silanes and germanes, and none is of Mo, W, Ru, Rh or Ir, nor of an exchange between centres, a silylation, an addition to an oxo or a transfer of O."], "members": [{"member": "Ir(acac)(CO)2 + PH3 → Ir(PH2)(CO)2 + Hacac (acac is acetylacetonate, C5H7O2)", "ωB97M-V": 64.7, "PW6B95-D3(BJ)": 61.3, "PBE0-D3(BJ)": 42.5, "r²SCAN-D4": 49.5}, {"member": "Rh(C2H4)2(acac) + PH3 → Rh(C2H4)2(PH2) + Hacac (acac is acetylacetonate, C5H7O2)", "ωB97M-V": 85.3, "PW6B95-D3(BJ)": 79.0, "PBE0-D3(BJ)": 58.1, "r²SCAN-D4": 62.1}], "agreement": {"margin": 4.0, "all methods": {"on_each_member's_sign": {"agree": 2, "disagree": 0}, "on_each_pair's_order": {"agree": 1, "disagree": 0}}, "PW6B95-D3(BJ) against ωB97M-V": {"on_each_member's_sign": {"agree": 2, "disagree": 0}, "on_each_pair's_order": {"agree": 1, "disagree": 0}, "mean_difference": -4.85, "mean_absolute_difference_as_percent_of_the_mean_size": 6.5, "mean_absolute_difference_in_changes_between_members_as_percent_of_their_mean_size": 14.1}, "PBE0-D3(BJ) against ωB97M-V": {"on_each_member's_sign": {"agree": 2, "disagree": 0}, "on_each_pair's_order": {"agree": 1, "disagree": 0}, "mean_difference": -24.7, "mean_absolute_difference_as_percent_of_the_mean_size": 32.9, "mean_absolute_difference_in_changes_between_members_as_percent_of_their_mean_size": 24.3}, "r²SCAN-D4 against ωB97M-V": {"on_each_member's_sign": {"agree": 2, "disagree": 0}, "on_each_pair's_order": {"agree": 1, "disagree": 0}, "mean_difference": -19.2, "mean_absolute_difference_as_percent_of_the_mean_size": 25.6, "mean_absolute_difference_in_changes_between_members_as_percent_of_their_mean_size": 38.8}}}]}